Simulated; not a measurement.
{"material": "Pm-3m SmRh(110) on F-43m BAs(110)", "family": "metals on semiconductors and insulators", "design": {"substrate": "BAs", "film": "SmRh", "fit": 1}, "method": "One abrupt interface between two stoichiometric slabs in vacuum, at 0 K, with the film strained to the substrate. Indices are on the axes of each space group's standard setting. Each crystal was relaxed beforehand in r²SCAN+rVV10 in VASP. The learned potential PET-MAD ranked its faces and endings, and with D3 chose the arrangement, and but for magnetic metals and some other magnets set the film's thinning and inner displacements and each slab's far face, which DFT holds as they are. r²SCAN+rVV10 in our DFT code (PAW, 480 eV, dipole correction) relaxed up to 6 Å on each side of the interface, and the same atoms of each slab alone, for up to three pairs of endings. The values are those of the pair with the highest work of separation less the cost of its two cuts, which is the potential's less what the bare slabs gain in DFT. Band edges are those of the unstrained bulk crystals in HSE06, plus any spin–orbit shift from r²SCAN in VASP, lined up by the atoms' potentials in each slab's middle, and followed to the interface along any field there.", "check_against_measurements": {"summary": "The barriers were compared with published measurements on 249 pairs, whatever face was measured and with a pair's two barriers related by its measured gap, and were 0.45 eV off for electrons and 0.53 for holes (root mean square), with the largest misses on wide gaps. Their differences between two substrates under one metal beat predicting none, though for electrons only narrowly without the gaps of over 5 eV, but those between two metals on one substrate didn't: they were 0.44 eV off against 0.38, though 70% of those measured at 0.2 eV or more had the right sign. The works were compared with those of 62 pairs, mostly from liquid drops on ceramics or glass and then raised by 28% (the median by which the solid metals' calculated surface energies exceed their liquids' measured surface tensions), and were 0.76 J/m² too high on average, most of all on nitrides, SiC and diamond, and their differences were worse than predicting none (1.04 against 0.54 J/m²). The dipole is unchecked. Where two metals' barriers were calculated to differ by 0.65 eV or more, the measured difference was typically a third of that, so a ranking of metals is the calculation's, and may not hold in real contacts. The 25 electron barriers that were calculated at 0.6 eV or less, with 1.5 eV or more for holes, were 0.5 eV too low on average. About a fifth of the library was added after this comparison: most of its magnets, ordered alloys and semimetals, every crystal of over 24 atoms, and those with Pr, Nd or a noble gas. Eleven electron barriers with those metals, seven of them Cr's, were then 0.77 eV off, or 0.43 without Cr on BN, which was 2.2 eV too low. Three more were stopped unfinished.", "properties": {"electron barrier": {"bar": "missed, with an error in a change of substrate of 0.63 eV, against a bar of 0.40 and 1.31 for predicting no change", "least_change_taken_as_resolved": "0.65 eV"}, "hole barrier": {"bar": "missed, with an error in a change of substrate of 0.80 eV, against a bar of 0.40 and 1.71 for predicting no change", "least_change_taken_as_resolved": "0.8 eV"}}, "failed": {"a barrier's change between two metals on one substrate": "an error of 0.44 eV, against a bar of 0.40 and 0.38 for predicting no change", "work of separation": "an error in a change of 1.04 J/m², against a bar of 0.45 and 0.54 for predicting no change"}}, "warnings": ["The 4f electrons of Sm are held in the core, as for a trivalent atom, by pslibrary's PAW files with an added f projector that was set by agreement with VASP.", "Nothing tests how far the two crystals would react in time, or whether this interface could be grown. Other faces, endings or oxygen contents can give very different values."], "caution": "Some of these results are doubtful; see the notes after them.", "substrate": {"formula": "BAs", "space_group": "F-43m", "lattice_lengths_A": [4.78, 4.78, 4.78], "face": "(110)", "cells_in_the_ending": 1, "outer_planes_before_relaxing": "BAs, BAs at 1.7 Å", "on_the_relaxed_bare_face": "each element's outermost atom lies at a depth of 0.0 Å for As and 0.5 Å for B", "hse06_gap_eV": 1.75, "r2scan_rvv10_gap_without_spin_orbit_coupling_eV": 1.34, "spin_orbit_coupling_included": true, "bare_ionisation_energy_eV": 5.45, "bare_electron_affinity_eV": 3.69}, "film": {"formula": "SmRh", "space_group": "Pm-3m", "lattice_lengths_A": [3.468, 3.468, 3.468], "face": "(110)", "cells_in_the_ending": 1, "outer_planes_before_relaxing": "SmRh, SmRh at 2.5 Å", "on_the_relaxed_bare_face": "each element's outermost atom lies at a depth of 0.0 Å for Sm and 0.4 Å for Rh", "note": "The lattice lengths are the unstrained crystal's, and the bare levels the strained film's.", "bare_work_function_eV": 3.47}, "fit": "1 cell of SmRh(110) on 1 of BAs(110), with [001] along [1-10], in 16.2 Å² and 38 atoms; the film is strained by −2.5% and −2.5% in the plane and +2.7% along its normal", "values": {"electron_barrier_eV": 0.93, "hole_barrier_eV": 0.82, "work_of_separation_J_per_m2": 2.37, "shortest_distance_across_A": 2.31, "interface_dipole_eV": -1.16}, "standard_errors": {}, "definitions": {"electron_barrier_eV": "The substrate's conduction edge less the Fermi level.", "hole_barrier_eV": "The Fermi level less the substrate's valence edge.", "work_of_separation_J_per_m2": "The energy to part the interface into two relaxed slabs, with the film still strained.", "shortest_distance_across_A": "The shortest distance between an atom of the substrate and one of the film.", "interface_dipole_eV": "How far joining raises the film's levels against the substrate's, from where a common vacuum level puts them."}, "search": ["the learned potential PET-MAD, with D3's dispersion, relaxed 32 placings, and has a work of separation of 2.85 J/m² for this one", "BAs ends, before relaxing and in one cell of its face, in BAs, BAs at 1.7 Å", "SmRh ends, before relaxing and in one cell of its face, in SmRh, SmRh at 2.5 Å", "the potential has no spin, and was given Y in place of Sm"], "other_endings": [], "bonding": "shortest distance across 2.31 Å (Rh–B, the film's atom first); contacts within 1.17 times their covalent radii and 0.7 Å of both atoms' shortest: Rh–B 6.2 per nm² at 2.31 Å, Rh–As 12.4 per nm² at 2.71 Å, Sm–B 12.4 per nm² at 2.90 Å, Sm–As 12.4 per nm² at 2.98–3.18 Å", "structure": {"cell_A": [[3.38, 0.0, 0.0], [0.0, 4.78, 0.0], [0.0, 0.0, 48.0]], "symbols": "B As B As B As B As B As B As B As B As B As B As B As B As B As B As Sm Rh Sm Rh Sm Rh Sm Rh Sm Rh", "substrate_atoms": 28, "positions_from_the_learned_potential_A": [[1.69, 2.12, 7.69], [3.38, 1.12, 7.16], [3.38, 4.78, 8.99], [1.69, 3.61, 9.0], [1.69, 2.38, 10.7], [0.0, 1.19, 10.69], [0.0, 0.0, 12.38], [1.69, 3.59, 12.38], [1.69, 2.39, 14.07], [0.0, 1.2, 14.07], [0.0, 0.0, 15.76], [1.69, 3.59, 15.76], [1.69, 2.39, 17.45], [0.0, 1.2, 17.45], [0.0, 4.78, 19.14], [1.69, 3.59, 19.14], [1.69, 2.39, 20.83], [0.0, 1.2, 20.83], [0.0, 0.0, 22.52], [1.69, 3.59, 22.52], [1.69, 2.39, 24.21], [0.0, 1.2, 24.21], [3.38, 4.77, 25.9], [1.69, 3.59, 25.88], [1.69, 2.36, 27.53], [0.0, 1.2, 27.59], [3.38, 4.77, 29.22], [1.69, 3.6, 29.17], [1.69, 1.42, 40.84], [3.38, 3.8, 40.58], [1.69, 3.81, 38.36], [3.38, 1.42, 38.44], [1.69, 1.42, 35.95], [3.38, 3.81, 35.95], [1.69, 3.78, 33.57], [3.38, 1.4, 33.45], [1.69, 1.34, 31.05], [3.38, 3.75, 31.24]], "relaxed_positions_A": [[1.69, 2.12, 7.69], [3.38, 1.12, 7.16], [3.38, 4.78, 8.99], [1.69, 3.61, 9.0], [1.69, 2.38, 10.7], [0.0, 1.19, 10.69], [0.0, 0.0, 12.38], [1.69, 3.59, 12.38], [1.69, 2.39, 14.07], [0.0, 1.2, 14.07], [0.0, 0.0, 15.76], [1.69, 3.59, 15.76], [1.69, 2.39, 17.45], [0.0, 1.2, 17.45], [0.0, 4.78, 19.14], [1.69, 3.59, 19.14], [1.69, 2.39, 20.83], [0.0, 1.2, 20.83], [0.0, 0.0, 22.52], [1.69, 3.59, 22.52], [1.69, 2.39, 24.21], [0.0, 1.2, 24.21], [3.38, 4.77, 25.9], [1.69, 3.59, 25.89], [1.69, 2.35, 27.53], [-0.0, 1.2, 27.6], [3.38, 4.73, 29.23], [1.69, 3.59, 29.19], [1.69, 1.46, 41.1], [3.38, 3.84, 40.84], [1.69, 3.85, 38.62], [3.38, 1.46, 38.71], [1.69, 1.46, 36.21], [3.38, 3.85, 36.21], [1.69, 3.82, 33.74], [3.38, 1.44, 33.59], [1.69, 1.33, 31.13], [3.38, 3.72, 31.3]], "largest_force_eV_per_A": 0.025}, "notes_on_the_results": {"known_limit": "Against measurements of liquid metals on crystals with a gap, this method's works of separation did worse than predicting no change. They are those of ideal, clean faces, and can be many times the measured ones, above all on diamond, SiC and nitrides. Where our DFT code holds a lanthanide's 4f shell in the core, it uses pslibrary's PAW files with an added f projector. That projector was set by agreement with VASP, so a repeat in VASP isn't wholly independent. Our DFT code often warns that a k-mesh, which is shifted off Γ, lacks the crystal's symmetry. For 107 bulk crystals with that warning, the HSE06 gaps were within 0.1 eV of VASP's. Its effect on the slabs is untested. "}, "run_times": ["structure search with the learned potential PET-MAD and D3 (38 atoms): 88 s on 16 vCPUs (Intel Xeon).", "r²SCAN+rVV10 potentials and edges of a bulk crystal in our DFT code (2 atoms): 4 s on 16 vCPUs (AMD EPYC).", "HSE06 band edges of a bulk crystal in our DFT code (2 atoms): 8 s on 16 vCPUs (Intel Xeon).", "r²SCAN+rVV10 relaxation of a slab in our DFT code, 3 runs (10 to 38 atoms): 20 to 69 s each on 16 vCPUs (AMD EPYC, Intel Xeon).", "r²SCAN+rVV10 single point of a slab in our DFT code, 3 runs (10 to 38 atoms): 9 to 110 s each on 16 vCPUs (AMD EPYC, Intel Xeon)."]}